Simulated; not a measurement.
{"material": "R-3m Bi₂Te₃(0001) on P6₃mc PbI₂(0001) [4H polytype]", "family": "junctions of semiconductors and insulators", "design": {"substrate": "PbI2", "film": "Bi2Te3", "fit": 1}, "method": "One abrupt interface between two stoichiometric slabs in vacuum, at 0 K, with the film strained to the substrate. Indices are on the axes of each space group's standard setting. Each crystal was relaxed beforehand in r²SCAN+rVV10 in VASP. The learned potential PET-MAD ranked its faces and endings, and with D3 chose the arrangement, and but for magnetic metals and some other magnets set the film's thinning and inner displacements and each slab's far face, which DFT holds as they are. r²SCAN+rVV10 in our DFT code (PAW, 480 eV, dipole correction) relaxed up to 6 Å on each side of the interface, and the same atoms of each slab alone, for up to three pairs of endings. The values are those of the pair with the highest work of separation less the cost of its two cuts, which is the potential's less what the bare slabs gain in DFT. Band edges are those of the unstrained bulk crystals in HSE06, plus any spin–orbit shift, lined up by the atoms' potentials in each slab's middle, and followed to the interface along any field there. The spin–orbit shifts of PbI₂ and Bi₂Te₃ are HSE06's own, on that build. They're how far the whole zone's edges move, against the mean potential, when the coupling is turned on.", "check_against_measurements": {"summary": "The valence offsets were compared with published measurements on 103 pairs, whatever face was measured, and the conduction offsets on 40, many of them derived from measured gaps. They were 0.91 and 0.93 eV off (root mean square). Half of the valence offsets were within 0.38 eV, but 19 missed by over 1 eV, and the worst by 3.9 eV. Sorted afterwards, those with a face that is said to be made neutral by a partly filled plane, or with a warning of a field, did no better than predicting no change, and those with a gap of over 6 eV were about 1.2 eV off. The work and the dipole are unchecked. About a fifth of the library was added after this comparison: most of its magnets, ordered alloys and semimetals, every crystal of over 24 atoms, and those with Pr, Nd or a noble gas.", "properties": {"valence offset": {"bar": "missed, with a mean error in a change of 0.92 eV, against a bar of 0.35 and 1.76 for predicting no change", "least_change_taken_as_resolved": "0.95 eV"}, "conduction offset": {"bar": "missed, with a mean error in a change of 0.70 eV, against a bar of 0.35 and 1.42 for predicting no change", "least_change_taken_as_resolved": "0.95 eV"}}}, "known_limit": "Our DFT code often warns that a k-mesh, which is shifted off Γ, lacks the crystal's symmetry. For 107 bulk crystals with that warning, the HSE06 gaps were within 0.1 eV of VASP's. Its effect on the slabs is untested.", "warnings": ["Nothing tests how far the two crystals would react in time, or whether this interface could be grown. Other faces, endings or oxygen contents can give very different values."], "caution": "Some of these results are doubtful; see the notes after them.", "substrate": {"formula": "PbI2", "space_group": "P6_3mc", "lattice_lengths_A": [4.57, 4.57, 14.122], "face": "(0001)", "cells_in_the_ending": 1, "outer_planes_before_relaxing": "I, Pb at 1.9 Å", "on_the_relaxed_bare_face": "each element's outermost atom lies at a depth of 0.0 Å for I and 1.9 Å for Pb", "hse06_gap_eV": 2.05, "r2scan_rvv10_gap_without_spin_orbit_coupling_eV": 2.59, "spin_orbit_coupling_included": true, "bare_ionisation_energy_eV": 6.44, "bare_electron_affinity_eV": 4.39}, "film": {"formula": "Bi2Te3", "space_group": "R-3m", "lattice_lengths_A": [4.393, 4.393, 31.582], "face": "(0001)", "cells_in_the_ending": 1, "outer_planes_before_relaxing": "Te, Bi at 1.7 Å", "on_the_relaxed_bare_face": "each element's outermost atom lies at a depth of 0.0 Å for Te and 1.6 Å for Bi", "note": "The lattice lengths are the unstrained crystal's, and the bare levels the strained film's.", "hse06_gap_eV": 0.08, "r2scan_rvv10_gap_without_spin_orbit_coupling_eV": 0.72, "spin_orbit_coupling_included": true, "bare_ionisation_energy_eV": 5.46, "bare_electron_affinity_eV": 5.38}, "fit": "1 cell of Bi₂Te₃(0001) on 1 of PbI₂(0001), with [2-1-10] along [11-20], in 18.1 Å² and 27 atoms; the film is strained by +4.0% and +4.0% in the plane and −5.5% along its normal", "values": {"valence_offset_eV": 1.06, "conduction_offset_eV": -0.9, "work_of_separation_J_per_m2": 0.22, "shortest_distance_across_A": 4.16, "interface_dipole_eV": 0.08, "alignment": "straddling (type I), with the lower conduction edge in Bi₂Te₃ and the higher valence edge in Bi₂Te₃"}, "standard_errors": {}, "definitions": {"valence_offset_eV": "The film's valence edge less the substrate's.", "conduction_offset_eV": "The film's conduction edge less the substrate's.", "work_of_separation_J_per_m2": "The energy to part the interface into two relaxed slabs, with the film still strained.", "shortest_distance_across_A": "The shortest distance between an atom of the substrate and one of the film.", "interface_dipole_eV": "How far joining raises the film's levels against the substrate's, from where a common vacuum level puts them."}, "search": ["the learned potential PET-MAD, with D3's dispersion, relaxed 32 placings, and has a work of separation of 0.22 J/m² for this one", "PbI₂ ends, before relaxing and in one cell of its face, in I, Pb at 1.9 Å", "Bi₂Te₃ ends, before relaxing and in one cell of its face, in Te, Bi at 1.7 Å", "this PbI₂ is the 4H polytype, with four planes of anions to a repeat"], "other_endings": [], "bonding": "shortest distance across 4.16 Å (Te–I, the film's atom first); contacts within 1.17 times their covalent radii and 0.7 Å of both atoms' shortest: none", "structure": {"cell_A": [[4.57, 0.0, 0.0], [-2.285, 3.957, 0.0], [0.0, 0.0, 69.12]], "symbols": "I Pb I I Pb I I Pb I I Pb I Te Bi Te Bi Te Te Bi Te Bi Te Te Bi Te Bi Te", "substrate_atoms": 12, "positions_from_the_learned_potential_A": [[-0.0, 2.63, 6.93], [2.28, 1.31, 8.81], [2.28, 3.95, 10.69], [2.28, 1.32, 14.02], [-0.0, 2.64, 15.9], [0.0, 0.0, 17.78], [-0.0, 2.64, 21.08], [2.28, 1.32, 22.96], [0.0, 0.0, 24.84], [2.26, 1.32, 28.14], [-0.02, 2.64, 30.02], [2.26, 3.96, 31.89], [2.25, 1.3, 62.19], [2.25, 3.94, 60.58], [-0.04, 2.62, 58.58], [2.25, 1.3, 56.64], [2.25, 3.94, 55.02], [-0.04, 2.62, 52.2], [2.25, 1.3, 50.58], [2.25, 3.94, 48.63], [-0.04, 2.62, 46.69], [2.25, 1.3, 45.07], [2.25, 3.93, 42.25], [-0.04, 2.62, 40.63], [2.25, 1.3, 38.7], [2.26, 3.94, 36.72], [-0.03, 2.62, 35.11]], "relaxed_positions_A": [[-0.0, 2.63, 6.93], [2.28, 1.31, 8.81], [2.28, 3.95, 10.69], [2.28, 1.32, 14.02], [0.0, 2.64, 15.9], [0.0, 0.0, 17.78], [0.0, 2.64, 21.08], [2.28, 1.32, 22.96], [0.0, 0.0, 24.84], [2.26, 1.32, 28.13], [-0.02, 2.64, 30.0], [2.26, 3.95, 31.88], [2.25, 1.31, 62.23], [2.25, 3.95, 60.62], [-0.04, 2.63, 58.62], [2.25, 1.3, 56.68], [2.25, 3.94, 55.06], [-0.04, 2.62, 52.24], [2.25, 1.3, 50.62], [2.25, 3.94, 48.67], [-0.04, 2.62, 46.73], [2.25, 1.3, 45.11], [2.25, 3.94, 42.29], [-0.04, 2.62, 40.67], [2.25, 1.3, 38.69], [2.26, 3.94, 36.73], [-0.03, 2.62, 35.12]], "largest_force_eV_per_A": 0.036}, "notes_on_the_results": {"warnings": ["Spin–orbit coupling may close or invert Bi₂Te₃'s gap, so its edges may be out by a few tenths of an eV.", "The comparison with measurements had no search of the whole zone, and took every spin–orbit shift from r²SCAN, so it doesn't test how the edges of PbI₂ and Bi₂Te₃ are found here."]}, "run_times": ["structure search with the learned potential PET-MAD and D3 (27 atoms): 84 s on 16 vCPUs (AMD EPYC).", "r²SCAN+rVV10 potentials and edges of a bulk crystal in our DFT code, 2 runs (5 to 6 atoms): 5 to 7 s each on 16 vCPUs (AMD EPYC).", "HSE06 band edges of a bulk crystal in our DFT code, 2 runs (5 to 6 atoms): 10 to 16 s each on 16 vCPUs (AMD EPYC).", "r²SCAN+rVV10 relaxation of a slab in our DFT code, 3 runs (12 to 27 atoms): 28 to 50 s each on 16 vCPUs (AMD EPYC, Intel Xeon).", "r²SCAN+rVV10 single point of a slab in our DFT code, 3 runs (12 to 27 atoms): 21 to 33 s each on 16 vCPUs (AMD EPYC, Intel Xeon).", "HSE06 band edges of PbI₂, at listed points and over the zone, in our DFT code (6 atoms): 19 s on 16 vCPUs (Intel Xeon).", "HSE06 band edges of PbI₂ over the zone, without and with spin–orbit coupling, each started from r²SCAN, in our DFT code (6 atoms): 486 s on 16 vCPUs (Intel Xeon).", "HSE06 band edges of Bi₂Te₃, at listed points and over the zone, in our DFT code (5 atoms): 14 s on 16 vCPUs (AMD EPYC).", "HSE06 band edges of Bi₂Te₃ over the zone, without and with spin–orbit coupling, each started from r²SCAN, in our DFT code (5 atoms): 174 s on 16 vCPUs (Intel Xeon)."]}